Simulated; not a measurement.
{"subject": "Diffusion of Mg along the coincidence interface of Cu(111) with Ta-terminated WC-type TaN(0001)", "series": ["Solutes and the host's own atoms diffusing along the coincidence interface of Cu(111) with Ta-terminated WC-type TaN(0001), in which the moving element changes", "Diffusion of Mg along interfaces of Cu (fcc), in which the liner or cap changes"], "method": "Plane-wave PAW r²SCAN, at a cutoff of 510 eV, with no spin–orbit coupling, zero-point energy, tunnelling or entropy. The periodic cell has 147 sites and one defect, 8.8 Å from its images. Its size is fixed, as are the atoms at its second interface, 14.7 Å away through the Cu and 11.0 Å on the other side. The perfect crystal's cell has 108 sites, and meshes that are about as dense. A learned potential proposed the defect's forms and the hops between them, some of several atoms at once, from 4.5 Å into the Cu, where heights are negative, to 1.0 Å beyond the interface. The guest wasn't tried on the sites of the TaN or inside that, where it may lie lower. An optimiser of ours then relaxed on r²SCAN's forces the forms that might be lowest, and the forms and saddles of the lowest routes, aiming at 0.03 eV/Å, on 6 k-points and with a Gaussian smearing of 0.25 eV. Those runs had no spin. It passed by those of the host's hops that the potential, corrected by the case's DFT results, put about 0.3 eV or more under their route's top. Hops in which atoms pass from site to site in a ring round the cell were left out. Each relaxed hop was traced from end to end, in steps that move no atom by more than about 1 Å, so a short one may have no points but its ends and its top. No frequencies were calculated. Each energy is a single point on 33 k-points, with a search for lower electronic states, extrapolated from a smearing of 0.15 eV. There the program solves a few k-points and interpolates to the rest, and the search's trials take a coarser mesh. The other methods are such single points on r²SCAN's deciding structures, on 33 k-points, scaled to their own volume of Cu: PBEsol (480 eV, lengths × 0.9964) and RPBE (480 eV, lengths × 1.0269). Lengths, charges and moments are r²SCAN's. A route is a chain of hops that carries Mg on without end, at least partly along the named direction, and its migration barrier is its highest point over that defect's lowest form. A guest and its vacancy or extra atom travel together, within about half the cell's width, so routes on which they part are left out. Each activation energy counts from the lowest state in its own cell, so where the interface binds the mover it can have a higher one than the crystal and still carry more. An activation energy adds the cost of forming that defect from the lowest state of Mg in the same cell, with the host's atoms taken from or given to the perfect crystal.", "known_errors": "In random cases without a gap, a second search, twice as hard and on another potential, changed the easiest direction's value by 0.03 eV on average (2% of the mean value), and by over 0.1 eV in 4 of 32, and the other direction's by 0.02 eV on average (1% of the mean value), and by over 0.1 eV in 3 of 32. In tests, mostly of metals' grain boundaries, a new search in a cell of about twice the area changed the easiest direction's value by 0.15 eV on average (8% of the mean value), and by over 0.1 eV in 7 of 12, and the other direction's by 0.13 eV on average (6% of the mean value), and by over 0.1 eV in 3 of 11. One ordered boundary or interface at 0 K isn't a real one, which is more disordered and has many routes.", "lab_check": "This sort missed its lab check, of activation energies along wires' interfaces. Differences between liners or caps were off by 0.39 eV, or 128% of their measured size. Real liners and caps are often amorphous, and ours are crystals.", "clean_interface": {"method": "r²SCAN", "surface_cells_of_wire_and_partner": [4, 3], "angle_between_their_shortest_lattice_vectors_deg": 30.0, "wire_strain_percent": 0, "partner_principal_strains_percent": [-0.6, -0.6], "wire_thickness_A": 14.7, "partner_thickness_A": 11.0, "wire_atoms_in_a_full_layer": 12, "wire_atoms_added_at_the_interface": 0, "wires_outer_layers": [{"atoms": 12, "spacing_from_the_partners_first_layer_A": 2.31}], "pairs_across_the_interface": {"Cu-N": {"shortest_A": 3.84}, "Cu-Ta": {"shortest_A": 2.54, "within_3.62_A": {"pairs_per_nm2": 54.2, "mean_A": 2.9}}}, "work_of_separation_J_m2": 3.86, "work_of_parting_one_layer_within_the_wire_J_m2": 3.1, "found_by": "learned potentials' searches over translations and the number of the wire's atoms, with the lowest forms relaxed in r²SCAN. The orientation and termination were chosen, and the interface was kept sharp."}, "in_the_perfect_crystal": [{"defect": "Mg on a site", "searched": {"PET-MAD": {"starts": 5, "forms": 1}, "r²SCAN": {"forms": 1}}, "forms": [{"form": "A", "Mg": {"neighbours_A": {"Cu": [2.58, 2.58, 2.58, 2.58, 2.58, 2.58, 2.58, 2.58, 2.58, 2.58, 2.58, 2.58]}, "next_atom_beyond_those_A": 3.57, "Voronoi_volume_A3": 12.2, "from_the_nearest_Cu_site_A": 0.0, "Bader_charge_e": 1.59}, "over_the_lowest_form_eV": {"r²SCAN": 0.0}}], "lowest_form_over_the_lowest_state_of_Mg_here_eV": {"r²SCAN": 0.0, "PBEsol": 0.0, "RPBE": 0.0}}, {"defect": "Mg in place of Cu, with one Cu vacancy", "searched": {"PET-MAD": {"starts": 20, "forms": 6, "paths": 9}, "r²SCAN": {"forms": 2, "paths": 2, "further_tops_looked_at": 1}}, "forms": [{"form": "A", "Mg": {"neighbours_A": {"Cu": [2.53, 2.53, 2.53, 2.53, 2.57, 2.57, 2.66, 2.66, 2.66, 2.66, 2.74]}, "next_atom_beyond_those_A": 3.36, "Voronoi_volume_A3": 13.7, "from_the_nearest_Cu_site_A": 0.22, "Bader_charge_e": 1.58}, "emptiest_Cu_site_before_it_was_emptied": {"neighbours_A": {"Cu": [2.53, 2.53, 2.53, 2.53, 2.53, 2.53, 2.53, 2.53, 2.53, 2.53, 2.53, 2.53]}, "next_atom_beyond_those_A": 3.58, "Voronoi_volume_A3": 11.4}, "nearest_atom_to_that_site_now_A": 2.31, "Mg_to_that_A": 2.31, "over_the_lowest_form_eV": {"r²SCAN": 0.0}}, {"form": "B", "Mg": {"neighbours_A": {"Cu": [2.57, 2.58, 2.58, 2.58, 2.58, 2.58, 2.58, 2.59, 2.59, 2.59, 2.59, 2.59]}, "next_atom_beyond_those_A": 3.55, "Voronoi_volume_A3": 12.2, "from_the_nearest_Cu_site_A": 0.02, "Bader_charge_e": 1.59}, "emptiest_Cu_site_before_it_was_emptied": {"neighbours_A": {"Cu": [2.53, 2.53, 2.53, 2.53, 2.53, 2.53, 2.53, 2.53, 2.53, 2.53, 2.53, 2.53]}, "next_atom_beyond_those_A": 3.58, "Voronoi_volume_A3": 11.4}, "nearest_atom_to_that_site_now_A": 2.46, "Mg_to_that_A": 4.36, "over_the_lowest_form_eV": {"r²SCAN": 0.14}}], "lowest_form_over_the_lowest_state_of_Mg_here_eV": {"r²SCAN": 1.02, "PBEsol": 1.09, "RPBE": 0.89}, "main_hops": [{"hop": 1, "between_forms": ["A", "A"], "atoms_that_move_A": [["Mg", 2.08]], "Mg_at_the_top": {"neighbours_A": {"Cu": [2.42, 2.42, 2.42, 2.42, 2.77, 2.77, 2.77, 2.77]}, "next_atom_beyond_those_A": 3.29, "Voronoi_volume_A3": 15.1, "Bader_charge_e": 1.58}, "top_over_its_two_ends_eV": {"r²SCAN": [0.35, 0.35]}, "top_over_the_lowest_form_eV": {"r²SCAN": 0.35}}, {"hop": 2, "between_forms": ["A", "B"], "atoms_that_move_A": [["Cu", 2.44]], "Cu_at_the_top": {"neighbours_A": {"Cu": [2.33, 2.34, 2.34, 2.34]}, "next_atom_beyond_those_A": 2.7, "Voronoi_volume_A3": 14.4, "Bader_charge_e": 0.04}, "top_over_its_two_ends_eV": {"r²SCAN": [0.77, 0.63]}, "top_over_the_lowest_form_eV": {"r²SCAN": 0.77}}], "lowest_route_in_any_direction": {"hops_in_a_repeat": 7, "repeat_A": 2.53, "highest_hop": 2, "migration_barrier_eV": {"r²SCAN": 0.77, "PBEsol": 0.79, "RPBE": 0.66}}}, {"defect": "Mg as an interstitial, or on a site beside an interstitial Cu atom", "not_calculated": "The learned potential put this defect's forms, and any routes that it found, over 1 eV above another's."}], "at_the_interface": [{"defect": "Mg on a site", "searched": {"PET-MAD": {"starts": 20, "forms": 4}, "r²SCAN": {"forms": 4}}, "forms": [{"form": "A", "Mg": {"height_A": -3.22, "neighbours_A": {"Cu": [2.53, 2.54, 2.57, 2.57, 2.58, 2.58, 2.59, 2.6, 2.62, 2.62, 2.63, 2.66]}, "next_atom_beyond_those_A": 3.38, "Voronoi_volume_A3": 12.3, "from_the_nearest_Cu_site_A": 0.05, "Bader_charge_e": 1.58}, "over_the_lowest_form_eV": {"r²SCAN": 0.0}}], "lowest_form_over_the_lowest_state_of_Mg_here_eV": {"r²SCAN": 0.0, "PBEsol": 0.0, "RPBE": 0.0}}, {"defect": "Mg in place of Cu, with one Cu vacancy", "searched": {"PET-MAD": {"starts": 96, "forms": 68, "paths": 166}, "r²SCAN": {"forms": 9, "paths": 8, "further_tops_looked_at": 3}}, "forms": [{"form": "A", "Mg": {"height_A": -2.88, "neighbours_A": {"Cu": [2.54, 2.56, 2.57, 2.58, 2.61, 2.63, 2.68, 2.72, 2.74, 2.77, 2.82, 2.89, 2.96, 2.97]}, "next_atom_beyond_those_A": 3.7, "Voronoi_volume_A3": 13.3, "from_the_nearest_Cu_site_A": 0.39, "Bader_charge_e": 1.6}, "emptiest_Cu_site_before_it_was_emptied": {"height_A": -1.12, "neighbours_A": {"Cu": [2.36, 2.36, 2.36, 2.57, 2.57, 2.57, 2.7, 2.7, 2.7], "Ta": [2.82, 2.82, 2.82]}, "next_atom_beyond_those_A": 3.6, "Voronoi_volume_A3": 12.3}, "nearest_atom_to_that_site_now_A": 1.48, "Mg_to_that_A": 4.09, "host_atoms_well_off_their_sites": 3, "over_the_lowest_form_eV": {"r²SCAN": 0.0}}, {"form": "B", "Mg": {"height_A": -2.88, "neighbours_A": {"Cu": [2.55, 2.56, 2.56, 2.58, 2.62, 2.64, 2.69, 2.7, 2.73, 2.79, 2.83, 2.88, 2.96, 2.97]}, "next_atom_beyond_those_A": 3.71, "Voronoi_volume_A3": 13.4, "from_the_nearest_Cu_site_A": 0.38, "Bader_charge_e": 1.6}, "emptiest_Cu_site_before_it_was_emptied": {"height_A": -1.16, "neighbours_A": {"Cu": [2.36, 2.48, 2.54, 2.54, 2.54, 2.55, 2.55, 2.61, 2.7], "Ta": [2.54]}, "next_atom_beyond_those_A": 3.12, "Voronoi_volume_A3": 12.6}, "nearest_atom_to_that_site_now_A": 1.41, "Mg_to_that_A": 3.6, "host_atoms_well_off_their_sites": 8, "over_the_lowest_form_eV": {"r²SCAN": 0.03}}, {"form": "C", "Mg": {"height_A": -1.23, "neighbours_A": {"Cu": [2.42, 2.54, 2.6, 2.62, 2.62, 2.82, 2.84, 2.87, 3.04], "Ta": [2.87, 2.95, 3.0]}, "next_atom_beyond_those_A": 3.3, "Voronoi_volume_A3": 14.9, "from_the_nearest_Cu_site_A": 0.76, "Bader_charge_e": 1.57}, "emptiest_Cu_site_before_it_was_emptied": {"height_A": -1.12, "neighbours_A": {"Cu": [2.36, 2.36, 2.36, 2.57, 2.57, 2.57, 2.7, 2.7, 2.7], "Ta": [2.82, 2.82, 2.82]}, "next_atom_beyond_those_A": 3.6, "Voronoi_volume_A3": 12.3}, "nearest_atom_to_that_site_now_A": 1.62, "Mg_to_that_A": 1.62, "host_atoms_well_off_their_sites": 2, "over_the_lowest_form_eV": {"r²SCAN": 0.4}}, {"form": "D", "Mg": {"height_A": -1.24, "neighbours_A": {"Cu": [2.43, 2.44, 2.46, 2.54, 2.57, 2.58, 2.84, 2.84, 2.95], "Ta": [2.76, 2.95]}, "next_atom_beyond_those_A": 3.43, "Voronoi_volume_A3": 13.8, "from_the_nearest_Cu_site_A": 0.63, "Bader_charge_e": 1.57}, "emptiest_Cu_site_before_it_was_emptied": {"height_A": -1.12, "neighbours_A": {"Cu": [2.36, 2.36, 2.36, 2.57, 2.57, 2.57, 2.7, 2.7, 2.7], "Ta": [2.82, 2.82, 2.82]}, "next_atom_beyond_those_A": 3.6, "Voronoi_volume_A3": 12.3}, "nearest_atom_to_that_site_now_A": 1.43, "Mg_to_that_A": 2.84, "host_atoms_well_off_their_sites": 3, "over_the_lowest_form_eV": {"r²SCAN": 0.58}}, {"form": "E", "Mg": {"height_A": -1.23, "neighbours_A": {"Cu": [2.48, 2.51, 2.53, 2.54, 2.61, 2.62, 2.67, 2.78], "Ta": [2.75, 2.97]}, "next_atom_beyond_those_A": 3.36, "Voronoi_volume_A3": 14.7, "from_the_nearest_Cu_site_A": 0.5, "Bader_charge_e": 1.56}, "emptiest_Cu_site_before_it_was_emptied": {"height_A": -1.16, "neighbours_A": {"Cu": [2.36, 2.48, 2.54, 2.54, 2.54, 2.55, 2.55, 2.61, 2.7], "Ta": [2.54]}, "next_atom_beyond_those_A": 3.12, "Voronoi_volume_A3": 12.6}, "nearest_atom_to_that_site_now_A": 1.93, "Mg_to_that_A": 2.18, "over_the_lowest_form_eV": {"r²SCAN": 0.61}}], "lowest_form_over_the_lowest_state_of_Mg_here_eV": {"r²SCAN": 0.29, "PBEsol": 0.37, "RPBE": 0.23}, "main_hops": [{"hop": 1, "between_forms": ["C", "one that isn't listed"], "atoms_that_move_A": [["Cu", 1.68], ["Cu", 1.66], ["Cu", 1.52], ["Cu", 1.25], ["Cu", 0.99], ["Cu", 0.9], ["Mg", 0.82]], "Mg_at_the_top": {"height_A": -1.22, "neighbours_A": {"Cu": [2.47, 2.52, 2.61, 2.62, 2.69, 2.81, 2.81, 3.0, 3.06], "Ta": [2.81, 2.95, 3.12]}, "next_atom_beyond_those_A": 3.76, "Voronoi_volume_A3": 15.7, "Bader_charge_e": 1.56}, "top_over_the_lowest_form_eV": {"r²SCAN": 0.83}}, {"hop": 2, "between_forms": ["one that isn't listed", "C"], "atoms_that_move_A": [["Cu", 2.84], ["Cu", 0.91], ["Mg", 0.9]], "Mg_at_the_top": {"height_A": -1.26, "neighbours_A": {"Cu": [2.41, 2.67, 2.67, 2.68, 2.71, 2.81, 3.03, 3.05], "Ta": [2.82, 3.01, 3.05]}, "next_atom_beyond_those_A": 3.25, "Voronoi_volume_A3": 16.1, "Bader_charge_e": 1.56}, "top_over_the_lowest_form_eV": {"r²SCAN": 0.87}}, {"hop": 3, "between_forms": ["D", "E"], "atoms_that_move_A": [["Mg", 1.12], ["Cu", 1.11], ["Cu", 0.94], ["Cu", 0.92]], "Mg_at_the_top": {"height_A": -1.22, "neighbours_A": {"Cu": [2.35, 2.45, 2.47, 2.56, 2.59, 2.63, 2.66, 2.7], "Ta": [2.74]}, "next_atom_beyond_those_A": 3.06, "Voronoi_volume_A3": 13.6, "Bader_charge_e": 1.56}, "top_over_its_two_ends_eV": {"r²SCAN": [0.29, 0.26]}, "top_over_the_lowest_form_eV": {"r²SCAN": 0.87}}, {"hop": 4, "between_forms": ["C", "E"], "atoms_that_move_A": [["Cu", 2.68], ["Cu", 1.81], ["Cu", 1.06], ["Mg", 0.81]], "Mg_at_the_top": {"height_A": -1.23, "neighbours_A": {"Cu": [2.51, 2.52, 2.52, 2.57, 2.6, 2.7, 2.7, 2.78, 3.18], "Ta": [2.78, 2.96, 3.16]}, "next_atom_beyond_those_A": 3.57, "Voronoi_volume_A3": 14.6, "Bader_charge_e": 1.57}, "top_over_its_two_ends_eV": {"r²SCAN": [0.51, 0.3]}, "top_over_the_lowest_form_eV": {"r²SCAN": 0.91}}], "lowest_route_along_[-101]": {"hops_in_a_repeat": 13, "repeat_A": {"[-101]": 5.06, "[1-21]": 0.0}, "highest_hop": 4, "migration_barrier_eV": {"r²SCAN": 0.91, "PBEsol": 0.96, "RPBE": 0.85}}, "lowest_route_along_[1-21]": {"hops_in_a_repeat": 13, "repeat_A": {"[-101]": 2.53, "[1-21]": 4.38}, "highest_hop": 4, "migration_barrier_eV": {"r²SCAN": 0.91, "PBEsol": 0.96, "RPBE": 0.85}}}, {"defect": "Mg as an interstitial, or on a site beside an interstitial Cu atom", "no_result": "No form of it was relaxed at the interface in an otherwise unchanged host."}], "result": {"in the perfect crystal": {"carried_in_r²SCAN_by": "Mg in place of Cu, with one Cu vacancy", "activation_energy_eV": {"r²SCAN": 1.79, "PBEsol": 1.88, "RPBE": 1.55}}, "along [-101]": {"carried_in_r²SCAN_by": "Mg in place of Cu, with one Cu vacancy", "activation_energy_eV": {"r²SCAN": 1.2, "PBEsol": 1.34, "RPBE": 1.08}}, "along [1-21]": {"carried_in_r²SCAN_by": "Mg in place of Cu, with one Cu vacancy", "activation_energy_eV": {"r²SCAN": 1.2, "PBEsol": 1.34, "RPBE": 1.08}}, "segregation_energy_eV_negative_if_bound": {"r²SCAN": -0.03, "PBEsol": -0.03, "RPBE": -0.09}, "easiest_top_over_the_lowest_state_in_the_perfect_crystal_eV": {"r²SCAN": 1.17, "PBEsol": 1.31, "RPBE": 0.99}, "easiest_direction_less_the_perfect_crystal_eV": {"r²SCAN": -0.59, "PBEsol": -0.54, "RPBE": -0.47}, "agreement": "The methods agree on the sign. In r²SCAN, PBEsol and RPBE the activation energy is lower along the interface. They span 0.12 eV, or 20% of the largest.", "with_the_segregation_energy_counted": {"about": "That difference plus the segregation energy is the change in the activation energy of the flux of Mg, while it's dilute and in equilibrium with the perfect crystal. A strongly bound one soon fills its sites, and then gains less.", "easiest_direction_less_the_perfect_crystal_eV": {"r²SCAN": -0.62, "PBEsol": -0.57, "RPBE": -0.56}, "agreement": "The methods agree on the sign. In r²SCAN, PBEsol and RPBE that flux has a lower activation energy along the interface. They span 0.06 eV, or 10% of the largest."}, "log10_rates": {"about": "The common logarithm of (kT/h) exp(−E/kT), per second, with that activation energy as E. The prefactor is assumed, and entropies and correlation are left out, so it may be off by a few powers of ten.", "at_100_C": {"easiest direction": {"r²SCAN": -3.3, "PBEsol": -5.2, "RPBE": -1.7, "spread": 3.5}, "perfect crystal": {"r²SCAN": -11.3, "PBEsol": -12.5, "RPBE": -8.0, "spread": 4.5}}, "at_400_C": {"easiest direction": {"r²SCAN": 4.2, "PBEsol": 3.1, "RPBE": 5.1, "spread": 2.0}, "perfect crystal": {"r²SCAN": -0.3, "PBEsol": -0.9, "RPBE": 1.5, "spread": 2.4}}}}, "structures": {"of": "Mg in place of Cu, with one Cu vacancy, at the interface, relaxed in r²SCAN", "cell_A": [[7.5849, 4.3791, 0.0], [-7.5849, 4.3791, 0.0], [0.0, 0.0, 25.7241]], "interface_at_z_A": 12.86, "symbols": "N N N Ta Ta Ta N N N Ta Ta Ta N N N Ta Ta Ta Cu Cu Cu Cu Cu Cu Cu Cu Cu Cu Cu Cu Ta Ta Ta N N N Ta Ta Ta N N N Ta Ta Ta Ta Ta Ta N N N Ta Ta Ta N N N Ta Ta Ta Ta Ta Ta N N N Ta Ta Ta N N N Ta Ta Ta Cu Cu Cu Cu Cu Cu Cu Cu Cu Cu Cu Cu Cu Cu Cu Cu Cu Cu Cu Cu Cu Cu Cu Cu Cu Cu Cu Cu Cu Cu Cu Cu Cu Cu Cu Cu Cu Cu Cu Cu Cu Cu Cu Cu Cu Cu Cu Cu Cu Cu Cu Cu Cu Cu Cu Cu Cu Cu Cu Cu Cu Cu Cu Cu Cu Cu Cu Cu Cu Cu Mg", "lowest_form_A": [[2.48, 4.38, 21.23], [2.49, 1.46, 21.23], [-0.05, 2.93, 21.23], [1.62, 0.02, 22.7], [4.19, 1.46, 22.7], [1.63, 2.9, 22.7], [-0.05, 8.76, 21.23], [-0.04, 5.84, 21.23], [-2.58, 7.31, 21.23], [-0.9, 4.4, 22.7], [1.66, 5.84, 22.7], [-0.9, 7.28, 22.7], [5.01, 8.76, 21.23], [5.01, 5.84, 21.23], [2.48, 7.31, 21.23], [4.15, 4.4, 22.7], [6.72, 5.84, 22.7], [4.15, 7.28, 22.7], [0.8, 1.46, 24.98], [-0.38, 3.5, 25.01], [2.15, 3.8, 25.01], [3.15, 1.46, 25.01], [-1.73, 5.84, 24.98], [-2.91, 7.88, 25.01], [-0.38, 8.18, 25.01], [0.62, 5.84, 25.01], [3.32, 5.84, 24.98], [2.14, 7.88, 25.01], [4.68, 8.18, 25.01], [5.68, 5.84, 25.01], [1.63, -0.04, 13.97], [4.2, 1.45, 14.04], [1.66, 2.9, 13.94], [2.48, 4.37, 15.48], [2.48, 1.44, 15.45], [-0.04, 2.92, 15.44], [1.64, -0.0, 16.89], [4.16, 1.46, 16.91], [1.64, 2.91, 16.89], [5.01, -0.0, 18.36], [2.48, 1.46, 18.35], [-0.04, 2.92, 18.35], [1.64, 0.0, 19.8], [4.17, 1.46, 19.8], [1.64, 2.92, 19.8], [-0.89, 4.4, 14.02], [1.65, 5.83, 14.05], [-0.9, 7.28, 14.03], [-0.06, 8.76, 15.46], [-0.04, 5.84, 15.5], [-2.58, 7.3, 15.5], [-0.89, 4.37, 16.91], [1.64, 5.83, 16.92], [-0.89, 7.3, 16.91], [2.48, 4.37, 18.36], [-0.05, 5.84, 18.36], [-2.58, 7.3, 18.36], [-0.89, 4.38, 19.8], [1.64, 5.84, 19.81], [-0.89, 7.3, 19.8], [4.16, 4.38, 14.04], [6.67, 5.85, 13.96], [4.16, 7.28, 14.04], [5.01, 8.75, 15.5], [5.01, 5.84, 15.49], [2.48, 7.29, 15.49], [4.17, 4.38, 16.92], [6.7, 5.84, 16.89], [4.17, 7.3, 16.92], [7.54, 4.38, 18.35], [5.01, 5.84, 18.36], [2.48, 7.3, 18.36], [4.17, 4.38, 19.81], [6.7, 5.84, 19.8], [4.17, 7.3, 19.81], [2.03, 0.72, 1.38], [0.83, 2.93, 1.38], [3.32, 2.94, 1.36], [4.57, 0.79, 1.37], [3.32, 0.04, 3.44], [2.06, 2.22, 3.46], [-0.47, 2.23, 3.45], [0.78, 0.04, 3.45], [0.79, 1.51, 5.55], [-0.47, 3.7, 5.52], [2.04, 3.7, 5.52], [3.31, 1.51, 5.52], [2.06, 0.8, 7.64], [0.77, 3.0, 7.64], [3.31, 2.99, 7.58], [4.58, 0.78, 7.55], [3.35, -0.0, 9.64], [-0.56, 2.22, 9.8], [0.79, 0.03, 9.75], [2.36, 4.66, 11.84], [3.11, 0.86, 11.84], [0.69, 1.29, 11.85], [0.06, 3.63, 11.77], [-0.5, 5.1, 1.37], [-1.7, 7.31, 1.37], [0.79, 7.32, 1.36], [2.04, 5.17, 1.37], [0.79, 4.42, 3.44], [-0.47, 6.6, 3.44], [-3.0, 6.61, 3.44], [-1.74, 4.41, 3.44], [-1.74, 5.89, 5.49], [-3.01, 8.08, 5.49], [-0.48, 8.09, 5.51], [0.79, 5.9, 5.5], [-0.48, 5.19, 7.56], [-1.75, 7.37, 7.54], [0.79, 7.38, 7.58], [2.05, 5.17, 7.57], [0.78, 4.58, 9.67], [-0.53, 6.7, 9.62], [-2.98, 6.57, 9.59], [-1.67, 4.45, 9.61], [-0.91, 8.33, 11.72], [0.5, 6.27, 11.78], [-1.78, 5.82, 11.74], [-3.39, 7.52, 11.77], [4.56, 5.1, 1.37], [3.36, 7.31, 1.37], [5.85, 7.32, 1.36], [7.1, 5.17, 1.37], [5.85, 4.42, 3.43], [4.59, 6.6, 3.44], [2.06, 6.62, 3.43], [3.3, 4.41, 3.44], [3.31, 5.89, 5.49], [2.05, 8.09, 5.51], [4.58, 8.07, 5.5], [5.85, 5.89, 5.51], [4.58, 5.18, 7.54], [3.31, 7.35, 7.56], [5.85, 7.36, 7.59], [7.12, 5.18, 7.63], [5.78, 4.47, 9.59], [4.56, 6.68, 9.63], [2.02, 6.64, 9.63], [3.38, 4.52, 9.64], [5.16, 7.96, 11.76], [4.81, 5.58, 11.81], [2.75, 7.2, 11.85], [2.06, 2.37, 9.98]], "top_of_the_easiest_route_A": [[2.48, 4.38, 21.23], [2.49, 1.46, 21.23], [-0.05, 2.93, 21.23], [1.62, 0.02, 22.7], [4.19, 1.46, 22.7], [1.63, 2.9, 22.7], [-0.05, 8.76, 21.23], [-0.04, 5.84, 21.23], [-2.58, 7.31, 21.23], [-0.9, 4.4, 22.7], [1.66, 5.84, 22.7], [-0.9, 7.28, 22.7], [5.01, 8.76, 21.23], [5.01, 5.84, 21.23], [2.48, 7.31, 21.23], [4.15, 4.4, 22.7], [6.72, 5.84, 22.7], [4.15, 7.28, 22.7], [0.8, 1.46, 24.98], [-0.38, 3.5, 25.01], [2.15, 3.8, 25.01], [3.15, 1.46, 25.01], [-1.73, 5.84, 24.98], [-2.91, 7.88, 25.01], [-0.38, 8.18, 25.01], [0.62, 5.84, 25.01], [3.32, 5.84, 24.98], [2.14, 7.88, 25.01], [4.68, 8.18, 25.01], [5.68, 5.84, 25.01], [1.62, 0.03, 14.0], [4.18, 1.44, 14.03], [1.63, 2.88, 14.08], [2.47, 4.36, 15.52], [2.48, 1.45, 15.5], [-0.06, 2.9, 15.47], [1.64, -0.01, 16.91], [4.17, 1.45, 16.91], [1.63, 2.91, 16.92], [5.01, -0.01, 18.35], [2.48, 1.45, 18.36], [-0.05, 2.91, 18.35], [1.64, -0.0, 19.8], [4.17, 1.46, 19.81], [1.64, 2.92, 19.81], [-0.89, 4.35, 13.93], [1.67, 5.83, 14.03], [-0.9, 7.26, 14.01], [-0.05, 8.74, 15.47], [-0.04, 5.82, 15.46], [-2.58, 7.28, 15.5], [-0.89, 4.37, 16.89], [1.63, 5.83, 16.91], [-0.89, 7.28, 16.9], [2.48, 4.37, 18.36], [-0.05, 5.83, 18.35], [-2.58, 7.29, 18.36], [-0.89, 4.38, 19.8], [1.64, 5.84, 19.81], [-0.89, 7.3, 19.8], [4.12, 4.36, 14.05], [6.67, 5.79, 13.98], [4.15, 7.28, 14.03], [5.02, 8.74, 15.47], [5.0, 5.82, 15.49], [2.47, 7.3, 15.49], [4.16, 4.37, 16.92], [6.69, 5.83, 16.9], [4.16, 7.29, 16.91], [7.54, 4.37, 18.35], [5.01, 5.83, 18.36], [2.48, 7.29, 18.36], [4.17, 4.38, 19.81], [6.69, 5.84, 19.8], [4.17, 7.3, 19.8], [2.04, 0.74, 1.37], [0.84, 2.96, 1.37], [3.33, 2.96, 1.36], [4.58, 0.81, 1.37], [3.33, 0.08, 3.44], [2.07, 2.26, 3.43], [-0.45, 2.28, 3.43], [0.79, 0.07, 3.44], [0.81, 1.57, 5.49], [-0.46, 3.77, 5.49], [2.08, 3.76, 5.47], [3.34, 1.57, 5.5], [2.08, 0.86, 7.56], [0.82, 3.07, 7.51], [3.35, 3.06, 7.54], [4.59, 0.87, 7.6], [3.3, 0.16, 9.67], [2.07, 2.39, 9.57], [-0.39, 2.37, 9.57], [0.87, 0.17, 9.69], [3.1, 1.73, 11.73], [0.77, 1.79, 11.75], [-1.43, 2.59, 11.72], [-0.49, 5.12, 1.37], [-1.69, 7.34, 1.37], [0.8, 7.34, 1.36], [2.05, 5.19, 1.36], [0.8, 4.46, 3.42], [-0.46, 6.64, 3.44], [-2.99, 6.66, 3.43], [-1.74, 4.46, 3.44], [-1.74, 5.96, 5.51], [-2.98, 8.15, 5.49], [-0.46, 8.14, 5.52], [0.8, 5.95, 5.51], [-0.49, 5.28, 7.56], [-1.73, 7.46, 7.6], [0.81, 7.44, 7.61], [2.09, 5.24, 7.54], [0.75, 4.58, 9.54], [-0.5, 6.8, 9.67], [-3.01, 6.71, 9.65], [-1.7, 4.55, 9.72], [-0.31, 8.43, 11.79], [0.42, 6.02, 11.78], [-1.87, 6.01, 11.76], [-2.74, 8.12, 11.69], [4.57, 5.12, 1.37], [3.37, 7.34, 1.37], [5.86, 7.34, 1.36], [7.11, 5.19, 1.36], [5.86, 4.46, 3.43], [4.6, 6.64, 3.44], [2.07, 6.65, 3.44], [3.33, 4.46, 3.43], [3.34, 5.95, 5.49], [2.07, 8.13, 5.51], [4.6, 8.14, 5.52], [5.88, 5.96, 5.5], [4.64, 5.28, 7.55], [3.33, 7.43, 7.59], [5.88, 7.46, 7.57], [7.16, 5.24, 7.57], [5.93, 4.63, 9.69], [4.64, 6.8, 9.64], [2.08, 6.63, 9.66], [3.46, 4.56, 9.56], [4.42, 8.49, 11.79], [3.91, 5.95, 11.78], [2.17, 7.7, 11.79], [2.09, 4.14, 11.63]]}, "run_times": ["search for forms and paths on the learned potential PET-MAD, 21 runs (107 to 148 atoms): 2 to 4,138 s each on 8 vCPUs (AMD EPYC, Intel Xeon).", "search for forms and paths on the learned potential PET-MAD, 3 runs (146 to 148 atoms): 2 to 1,949 s each on 16 vCPUs (AMD EPYC, Intel Xeon).", "force constants on the learned potential PET-MAD, from which DFT's optimiser starts, 17 runs (146 to 148 atoms): 42 to 283 s each on 8 vCPUs (AMD EPYC, Intel Xeon).", "r²SCAN relaxations of forms, paths and saddles in the DFT code, 22 runs (146 to 148 atoms): 14 to 197 s each on one H100.", "r²SCAN single point, with a search for lower electronic states, in the DFT code (147 atoms): 1,801 s on 16 vCPUs (AMD EPYC 9755).", "PBEsol stresses of the perfect crystal, for its lattice, in the DFT code (1 atoms): 4 s on 16 vCPUs (AMD EPYC).", "PBEsol single point, with a search for lower electronic states, in the DFT code, 9 runs (107 to 147 atoms): 23 to 39 s each on one H100.", "RPBE stresses of the perfect crystal, for its lattice, in the DFT code (1 atoms): 5 s on 16 vCPUs (AMD EPYC).", "RPBE single point, with a search for lower electronic states, in the DFT code, 9 runs (107 to 147 atoms): 25 to 34 s each on one H100.", "r²SCAN single point, with a search for lower electronic states, in the DFT code, 15 runs (107 to 146 atoms): 39 to 66 s each on one H100.", "r²SCAN single point, with a search for lower electronic states, in the DFT code (147 atoms): 59 s on one H200.", "PBEsol single point, with a search for lower electronic states, in the DFT code (147 atoms): 34 s on one H200.", "RPBE single point, with a search for lower electronic states, in the DFT code (147 atoms): 35 s on one H200.", "r²SCAN relaxations of forms, paths and saddles in the DFT code, 5 runs (107 to 108 atoms): 171 to 341 s each on 8 vCPUs (AMD EPYC, AMD EPYC 9755)."]}